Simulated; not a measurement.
{"what": "One Ar atom of 50 eV hits amorphous SiO₂ with 1.4 free OH per nm², at 75° from the normal, as an ion from a plasma would", "aimed_at": "point 2 of an evenly scattered sequence, travelling at 36° from the x axis", "series": "Other records change one of the energy, the projectile, the angle, the aim and the surface.", "method": "Born–Oppenheimer dynamics on r²SCAN forces from plane-wave PAW DFT in VASP, at a cutoff of 400 eV, with the PAW files O_GW_new, Si_GW, H_GW and Ar_GW, the Γ point, Gaussian smearing of 0.08 eV and no dipole correction. Our script moved the atoms by velocity Verlet, with a varying time step. The slab was relaxed in r²SCAN, to forces of 0.12 eV/Å, and starts at rest, with no thermal or zero-point motion. The Ar arrives as a neutral atom with 50 eV far from the surface, and stands for an ion that has been neutralised on its way in. The atoms at the slab's back are on weak springs, with friction and a mass of at least 16 daltons, so that they take up the shock as a deep solid would. Atoms over 6.8 Å to the side of the first contact have a weaker friction, which takes up what would have spread sideways, unless the projectile has touched them or they're off their sites. Spin-polarised states are tried as atoms come loose. They're also tried every 70 steps while a bond is broken. If a trial's state is lower, and the atom or group that gains the moment is loose, that gets the difference back as motion, having been pulled back by too high a state. Otherwise the difference is lost. Whatever comes clear of the slab is taken out of the cell, and its energy is corrected for the rest of its way by calculating it and the slab apart. The run ends 60 fs after the last atom had 1 eV or was on its way out, or at a limit of time or steps. It goes on for up to 510 fs after the hardest collision while a halogen, or a projectile heavier than He, is driven in and most of the energy is potential, since it may then rebound. If a bond has changed, an atom other than H is over 2 Å from its place, or the slab has gained or lost an atom, it's then relaxed with its back held, which is a sudden quench.", "surface": "The slab was cut from a glass that the learned potential PET-MAD-S 1.6 quenched from the melt, and that r²SCAN+rVV10 relaxed to zero stress. Its lower part is held, and the cut bonds there are capped with H or OH. That potential chose which silanols to condense, and annealed the top, and r²SCAN+rVV10 then chose among several forms. This is one patch of 1.5 nm² of one glass, whose sites differ from each other and from other patches'. It has strained small rings, and hollows about 5 Å deep. Its two silanols are a vicinal pair, with no hydrogen bond. One top Si is strongly flattened, and may be unusually reactive. For this impact it was repeated sideways, to 2 times the area. The cell is Si₅₈O₁₁₆H₁₆, over 290 Å², and 10.0 Å thick. Here only 38 atoms count as its back, and the rest are free.", "known_errors": "This is one trajectory, and no yield or mean. The first collision changes smoothly with the aim and the energy, but what leaves and what damage stays can change wholly with a shift of a few tenths of an Å, as a real surface's vibrations would bring. The surface is undamaged, where one under a plasma is soon disordered. The electrons stay in their ground state, so an ion's neutralisation energy and any heating of the electrons are left out. Along the part of its path that lies no more than 1 Å outside the slab, Lindhard and Scharff's formula puts the projectile's loss to them at 2.1 eV (4% of its energy), which is only a rough guide for so slow an atom, and ignores the slab's gap, which should lessen it. The usual cells' sizes and frictions were tested with the learned potential NEP89 and a ZBL repulsion, on 780 impacts of Ar at 25 to 75 eV on 13 surfaces, against cells of about 800 to 1,500 atoms, which for the amorphous ones were wider but no deeper. The projectile's fate was the same in 97%, and the energy that it kept differed by a mean 0.4% of the impact's. Where either cell lost an atom off its top, both lost as many in about 70%. The counts of broken bonds differed by 28% of their mean. This sort of impact hasn't been checked against measurements.", "depths": "Depths count down from the host's top, which is the highest atom of its own elements in the slab at rest, outside any loose molecule, and are negative above that. Bonds are judged by distance.", "first_atoms_near_the_line_of_flight_in_r²SCAN": [{"atom": "O", "depth_Å": 0.64, "off_the_line_by_Å": 1.57, "bonded_to": "2 Si", "its_shortest_bond_Å": 1.64, "Bader_charge_e": -1.59}, {"atom": "O", "depth_Å": 0.36, "off_the_line_by_Å": 1.87, "bonded_to": "1 Si and 1 H", "its_shortest_bond_Å": 0.97, "Bader_charge_e": -1.51}, {"atom": "Si", "depth_Å": 1.16, "off_the_line_by_Å": 1.61, "bonded_to": "4 O", "its_shortest_bond_Å": 1.62, "Bader_charge_e": 3.22}, {"atom": "O", "depth_Å": 0.81, "off_the_line_by_Å": 0.9, "bonded_to": "2 Si", "its_shortest_bond_Å": 1.64, "Bader_charge_e": -1.62}], "outcome_in_r²SCAN": "The Ar is reflected, and keeps 39.77 eV (79.5% of its energy). Nothing else leaves within 188 fs. No bond is left broken or new.", "the_trajectory_in_r²SCAN": {"fs": 188, "steps": 166, "the_projectile's_greatest_depth_Å": -0.82, "its_closest_approaches_Å": {"H": 2.84, "O": 1.84, "Si": 2.06}, "what_came_clear": [{"what": "Ar", "through": "the top", "clear_after_fs": 81, "kinetic_energy_far_away_eV": 39.77, "degrees_from_the_normal": 72, "turned_by_degrees": 33, "cost_of_the_rest_of_its_way_when_taken_out_eV": 0.02}], "greatest_kinetic_energy_of_one_of_the_slab's_atoms_eV": {"O": {"in_the_trajectory": 3.28, "from_a_head-on_collision_of_two_free_atoms": 40.84}, "Si": {"in_the_trajectory": 1.35, "from_a_head-on_collision_of_two_free_atoms": 48.48}, "H": {"in_the_trajectory": 0.63, "from_a_head-on_collision_of_two_free_atoms": 4.8}}, "where_the_energy_is_at_the_end_eV": {"the_motion_of_all_that_left": 39.77, "the_motion_of_all_that_stayed": 4.61, "potential_energy": 3.89, "taken_up_by_friction": 1.97, "lost_by_the_total's_error": -0.23}, "some_steps": {"columns": ["fs", "the projectile's depth, Å", "its kinetic energy, eV", "its nearest atom, Å", "the slab's kinetic energy, eV", "the potential energy, eV"], "rows": [[0.8, -1.75, 50.01, "O 3.37", 0.0, -0.01], [5.0, -1.58, 49.99, "O 3.16", 0.0, -0.01], [9.2, -1.41, 49.96, "O 3.07", 0.0, 0.02], [13.4, -1.24, 49.69, "O 2.59", 0.01, 0.27], [17.6, -1.08, 48.28, "O 2.13", 0.06, 1.62], [21.9, -0.94, 44.66, "O 1.86", 0.71, 4.57], [23.7, -0.89, 43.17, "O 1.84", 1.44, 5.33], [26.4, -0.85, 41.78, "O 1.94", 2.78, 5.36], [40.4, -0.93, 38.74, "O 1.96", 4.29, 6.9], [54.6, -1.4, 39.53, "O 2.56", 4.66, 5.73], [64.0, -1.78, 39.43, "O 2.47", 4.6, 5.86], [78.1, -2.39, 39.79, "O 3.51", 5.21, 4.81], [118.8, null, null, null, 4.94, 4.61], [160.1, null, null, null, 4.79, 4.17]]}}, "the_hardest_collision": {"about": "The step with the greatest force on the projectile, before anything had left. Its potential energy counts from the slab at rest and the projectile far away, and is a single point in each method on r²SCAN's structures.", "fs": 23.7, "depth_Å": -0.89, "nearest_atom": "O", "distance_Å": 1.84, "r²SCAN_force_eV_per_Å": 15.9, "the_projectile's_kinetic_energy_eV": 43.17, "potential_energy_eV": {"r²SCAN": 5.33, "r²SCAN+rVV10": 5.23, "PBEsol": 4.97, "RPBE": 5.69}, "the_methods'_spread": "0.72 eV, which is 1% of the impact's energy"}, "starting_structure": {"about": "36 atoms at and beneath the first contact, relaxed in r²SCAN. All places are in Cartesian Å, with x and y from the aim, and z from the host's top. The line of flight crosses x = y = 0 at z = 2.08.", "cell": [[11.864, 12.041, 0.0], [-12.232, 12.041, 0.0], [0.0, 0.0, 24.0]], "r²SCAN_gap_on_these_k-points_eV": 5.86, "atoms": ["H 8.10 2.44 0.15", "O 3.67 4.71 -0.36", "H 3.73 5.67 -0.50", "O 4.27 2.22 -0.64", "O 5.26 -0.17 -0.69", "O 6.24 4.18 -0.81", "Si 7.86 4.35 -0.97", "O 2.66 -0.33 -0.99", "O 1.51 -2.84 -1.08", "Si 4.69 3.74 -1.16", "Si 3.96 0.72 -1.21", "O 4.28 -2.23 -1.65", "Si 5.74 -1.40 -1.69", "Si 2.66 -1.83 -1.71", "O -1.67 5.44 -2.39", "O 8.17 4.12 -2.58", "O 6.59 -0.41 -2.70", "O 3.73 1.03 -2.79", "O 4.52 3.90 -2.79", "O 2.31 -1.98 -3.35", "O -1.80 2.73 -3.39", "O 2.73 5.71 -3.41", "O -1.52 0.01 -3.60", "Si 4.12 5.01 -3.90", "Si 1.35 6.36 -3.97", "O 5.32 6.10 -3.98", "Si 6.87 0.27 -4.14", "O 4.50 -1.05 -4.20", "Si 4.16 0.54 -4.25", "Si 3.54 -2.34 -4.36", "O 0.32 5.17 -4.38", "O 5.60 1.23 -4.55", "O 2.98 0.69 -5.32", "O 3.92 4.45 -5.41", "O 0.83 1.86 -6.02", "Si 1.76 0.59 -6.37"]}, "run_times": ["r²SCAN relaxation in VASP, 2 runs (190 atoms): 3,736 to 6,048 s each on 32 vCPUs (Intel Xeon).", "single points of a free atom or molecule in VASP, in several spin states (r²SCAN) (1 atoms): 32 s on 16 vCPUs (AMD EPYC).", "a leg of a r²SCAN trajectory in VASP, 3 runs (191 atoms): 542 to 7,459 s each on 32 vCPUs (AMD EPYC, Intel Xeon).", "single points in VASP (r²SCAN, r²SCAN+rVV10, PBEsol, RPBE), 2 runs (190 to 191 atoms): 674 to 709 s each on 32 vCPUs (AMD EPYC).", "single points of a free atom or molecule in VASP, in several spin states (r²SCAN, r²SCAN+rVV10, PBEsol, RPBE) (1 atoms): 54 s on 16 vCPUs (AMD EPYC).", "r²SCAN single point in VASP, with Bader's charges by critic2 (190 atoms): 335 s on 32 vCPUs (AMD EPYC)."]}